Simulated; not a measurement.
{"reaction": "Ru(cod)(CO)2 + N2H4 → Ru(NH2)2(cod)(CO)2", "what": "Oxidative addition in the gas: the metal inserts into the N–NH2 bond of N2H4.", "abbreviations": {"cod": "1,5-cyclooctadiene, C8H12"}, "about": "One reaction of two uncharged molecules in the gas. The first is a precursor for atomic layer or chemical vapour deposition, a fragment of one or the product of its earlier exchanges, and the other a co-reactant, etchant, by-product or radical that it may meet. Such reactions run where doses overlap, and are only analogues of those on a surface. The reaction was listed by rule, so the same pair may react faster in another way, and its molecules may never have been made. Each is taken as a monomer, though some, such as BH3 and many of Al's, dimerise. Formulas show which atoms are joined, and no multiple bonds.", "method": {"program": "PySCF 2.15.1, in Gaussian basis sets with density fitting. Elements beyond Kr have scalar-relativistic core potentials, and lighter ones no relativity.", "search": "The learned potential OrbMol-v2 searched each molecule's shapes, conformers and spins. It sought the path from random guesses with the bonds half made, and by drawing the free molecules together, and followed each saddle down on both sides. Isomers of one complex are taken to interconvert freely.", "structures": "The lowest few forms of each molecule and the lowest path's saddles were relaxed in ωB97X-D3(BJ), in def2-TZVP with def2-SVP on C and H. So were that path's intermediates, and the reactants' complex and the deepest one where the potential binds them by over 34 kJ/mol, in one whole spin. That functional also gave the harmonic vibrations (by finite differences), the dipoles, the Mayer bond orders and the Hirshfeld charges, whose free atoms are spherical, spin-restricted Hartree–Fock ones.", "energies": "Single points on those structures in def2-TZVPD, with no counterpoise correction. ωB97M-V is the main method, and each molecule has the spin that is lowest in it. Open shells are unrestricted, and so is a singlet saddle, pair's complex or molecule with a partly filled d shell, where ωB97X-D3(BJ) finds that lower. Those states were tested for stability only in that functional, from which the others start. The d⁰ molecules of Cr, Ru and Os were tested too, unless a doubt says otherwise, but are taken as open shells only where all four functionals prefer that by 8 kJ/mol or more, since exact exchange favours it. Other singlet molecules are restricted and untested. r²SCAN has no exact exchange, and usually puts barriers too low. Spin–orbit coupling is left out, but for the levels of free O, OH and halogen atoms, which are from separate first-order PBE0 runs in our DFT code.", "thermal_terms": "Ideal gases at 1 bar, of rigid rotors with unscaled harmonic vibrations, each in one conformer. The entropy of modes under about 100 cm⁻¹ is damped by Grimme's formula. All the methods share these terms."}, "known_errors": ["Against measurements on small molecules, ωB97M-V missed three of our five marks. Its reaction enthalpies are off by 7 kJ/mol on average (8%) in 27 cases with no transition metal, which passed, and by 20 (24%) in 14 with one, which missed. Its 16 rates of abstraction are off threefold on average, which passed. Its 12 other rates are off twentyfold, and their changes between like cases by 106%, which missed. The worst are its only two of transition metals: Ti(NMe2)4 with NH3 is ten million times too slow, for no known reason, and Fe(CO)4 with H2, which changes spin, 20,000 times too fast. Its 20 activation energies are off by 7 kJ/mol (42%), which missed. In that order CCSD(T), which lacks that Ti case, is off by 6%, 16%, elevenfold, eightfold and 21%. Four more cases have no calculated rate. Nearly all the rates are of silanes and germanes, and none is of Mo, W, Ru, Rh or Ir, nor of an exchange between centres, a silylation, an addition to an oxo or a transfer of O.", "In 47 random cases with a rate, most of them small, a separate search from other random starts gave one over ten times higher in 1 (2%), by 300,000 times, and over ten times lower in 2.", "DFT refines only the potential's lowest saddle for a stage, unless that fails. "], "molecules": {"Ru(cod)(CO)2": {"spin": "singlet", "charges_e": ["Ru +0.24"], "dipole_D": 3.51, "symmetry_number": 1}, "N2H4": {"spin": "singlet", "reacting_bonds": ["N–N 1.42 Å, order 1.08"], "charges_e": ["N -0.23"], "dipole_D": 2.04, "symmetry_number": 2}, "Ru(NH2)2(cod)(CO)2": {"spin": "singlet", "reacting_bonds": ["Ru–N 2.06 Å, order 0.97", "Ru–N 2.12 Å, order 0.83"], "charges_e": ["Ru +0.41"], "dipole_D": 3.95, "symmetry_number": 1}}, "the_parted_bond_in_the_product": "N–N 2.80 Å, order 0.00", "reaction_enthalpy_at_298_K_kJ_mol": {"ωB97M-V": -113.6, "PW6B95-D3(BJ)": -95.8, "PBE0-D3(BJ)": -89.3, "r²SCAN-D4": -113.4, "range": "24.3 kJ/mol, 24% of their mean size", "signs": "agree"}, "of_which_zero_point_kJ_mol": 1.5, "reaction_entropy_at_298_K_J_mol_K": -173.7, "ωB97M-V_reaction_free_energy_at_1_bar_kJ_mol": {"100 °C": -48.9, "200 °C": -32.2, "300 °C": -15.9, "400 °C": 0.1}, "doubts": ["A single product has to lose its energy in collisions, so at a reactor's low pressure the rate can be far lower, or the product may fall apart in another way."], "run_times": ["search over shapes, conformers and spins, with the learned potential OrbMol-v2, 2 runs (25 to 31 atoms): 94 to 251 s each on 16 vCPUs (AMD EPYC, Intel Xeon).", "ωB97X-D3(BJ) relaxations and vibrations, and single points in four functionals, in PySCF, 3 runs (25 to 31 atoms): 3,634 to 11,890 s each on 16 vCPUs (AMD EPYC).", "search over shapes, conformers and spins, with the learned potential OrbMol-v2 (6 atoms): 16 s on 4 vCPUs (AMD EPYC).", "ωB97X-D3(BJ) relaxations and vibrations, and single points in four functionals, in PySCF (6 atoms): 35 s on 4 vCPUs (AMD EPYC).", "search for a reaction's path, with the learned potential OrbMol-v2, 3 runs (31 atoms): 1,337 to 2,838 s each on 16 vCPUs (AMD EPYC, Intel Xeon).", "ωB97X-D3(BJ) saddle search and vibrations, and single points in four functionals, in PySCF, 3 runs (31 atoms): 19,567 to 27,088 s each on 16 vCPUs (AMD EPYC).", "ωB97X-D3(BJ) relaxation of a complex, its vibrations, and single points in four functionals, in PySCF, 3 runs (31 atoms): 5,612 to 7,628 s each on 16 vCPUs (AMD EPYC, Intel Xeon)."]}